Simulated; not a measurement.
{"subject": "a clean grain boundary", "material": "WC (WC type)", "boundary": "(50-52) twin boundary", "method": "Plane-wave PAW DFT in our DFT code, at 0 K, without vibrations or spin–orbit coupling. The cell is a periodic bicrystal of 104 atoms, with two equivalent boundaries about 13 Å apart. r²SCAN relaxed its atoms (to 0.01 eV/Å, from a shaken start in place of the program's test for saddles) and its third vector, with the other two held at r²SCAN's bulk lattice. The boundary's energy is the bicrystal's excess over the perfect crystal, on the same k-points in the plane. The work of separation is the energy to part one boundary into two faces in the same repeat, so it has no plastic work and no larger reconstruction. The faces are as the cut leaves them, and may keep part of the boundary. r²SCAN relaxed the faces on a coarser mesh, and their energy is on the bicrystal's. The values in PBEsol and RPBE are single points on r²SCAN's structures, scaled evenly to each method's own bulk volume. The bicrystal's mesh has 88 k-points, a Gaussian smearing of 0.15 eV is extrapolated to none, and the smooth cutoff's middle is 450 eV in r²SCAN, 450 eV in PBEsol and 450 eV in RPBE. The search for lower electronic states was on for these energies.", "search": "Potentials only proposed the structures. 3,917 trials, many with annealing, varied the grains' slide and the boundary's number of atoms, in repeats of up to 2 coincidence cells, at the crystal's own composition. Most ran on the learned potential NEP89, and the learned potential PET-MAD ranked the best. The first two searches, which were independent, ended on the same energy. r²SCAN relaxed 4 candidates, and this is the lowest that ended soundly, or the simplest within 0.003 J/m² plus 0.7% of it. The cut is the weakest that the potential found among 100 flat and wavy ones.", "lab_check": "Our energies of conducting compounds' boundaries have no lab check, as we found no usable measurement.", "our_tests": "These are of samples from all our crystals. Of 62 boundaries searched again, about three times as long and from other seeds, 4 fell by 3 to 5% in energy and no other by over 1%. In 30, grains 1.7 times as thick changed the energy by 1.3% on average (at most 6.5%), and the excess volume by 0.03 Å (10% of its mean). Relaxing 13 again, with no symmetry and the program's own tolerances and test for saddles, left 12 within 0.5%, while one grain of the other transformed. On six, VASP's r²SCAN was within 3% of our DFT code's in the work of separation, and in the energy within 4%, or 0.003 J/m² for a twin of 0.02.", "doubts": ["Its work of separation is an upper bound, as a larger repeat or a further search may find a weaker cut."], "geometry": {"relation": "The upper grain is the lower one turned by 180° about the boundary's normal.", "disorientation_deg": 39, "lower_grain's_directions": {"x": "[1-210]", "y": "[10-1-5]"}, "r²SCAN_lattice_constants_A": [2.913, 2.913, 2.836], "in_series": ["twins by 180° on planes through [1-210], at 141° (twice the plane's angle to (0001))"]}, "boundary_energy_J_m2": {"r²SCAN": 3.599, "PBEsol": 3.498, "RPBE": 3.276}, "work_of_separation_J_m2": {"r²SCAN": 4.35, "PBEsol": 4.72, "RPBE": 3.64}, "agreement": "The methods agree on the sign of the boundary's energy, and span 9% of r²SCAN's value. The methods agree on the sign of the work of separation, and span 25% of r²SCAN's value.", "r²SCAN_plain_faces": {"about": "r²SCAN relaxed the perfect crystal's slab, 14 Å thick or more and in its smallest repeat, at the flat cut on this plane that the potential found weakest. Where the grains' planes differ, it's the mean of their two slabs. The work to those faces is the work of that cleaving less the boundary's energy.", "work_of_cleaving_the_perfect_crystal_J_m2": 7.93, "work_of_separation_to_those_faces_J_m2": 4.33}, "r²SCAN_form": {"about": "A bond joins unlike atoms within 2.75 Å, so any between like atoms go uncounted. An atom is disturbed if its nearest shells, of twelve or more atoms, lie, as a root mean square, over a tenth of the shortest bond from their places in either grain. A hole's radius is the distance from its middle to the nearest nucleus. Counts are for one boundary.", "excess_volume_A3_per_A2": 0.16, "repeat_in_coincidence_cells": 1, "repeat's_area_A2": 43.8, "the_boundary's_plane_is": "no mirror or glide plane", "disturbed_atoms_per_nm2": 45.6, "net_bonds_missing_per_nm2": 6.8, "bonds_cut_in_separation_per_nm2": 20.5, "shortest_distances_A": {"bicrystal": {"C–C": 1.45, "C–W": 2.1, "W–W": 2.64}, "bulk": {"C–C": 2.84, "C–W": 2.2, "W–W": 2.84}}, "roomiest_hole's_radius_A": {"bicrystal": 2.03, "bulk": 1.82}}, "r²SCAN_sites": {"about": "The 12 most disturbed of the boundary's unlike sites, and then the bulk's.", "columns": ["element", "height_over_the_boundary_A", "in_each_repeat", "bonds", "shortest_bond_A", "mean_bond_A", "voronoi_volume_A3", "bader_charge_e"], "rows": [["C", 0.72, 1, 4, 2.18, 2.23, 10.0, -0.99], ["W", 0.53, 1, 6, 2.18, 2.28, 10.9, 1.21], ["W", 0.33, 1, 6, 2.14, 2.17, 10.3, 1.36], ["C", 0.62, 1, 6, 2.11, 2.37, 9.2, -0.93], ["C", -1.32, 1, 6, 2.16, 2.19, 10.3, -1.48], ["C", -0.38, 1, 5, 2.24, 2.3, 9.9, -1.02], ["C", -0.35, 1, 5, 2.15, 2.19, 8.7, -1.09], ["W", 1.08, 1, 4, 2.17, 2.17, 13.5, 0.98], ["W", -0.66, 1, 5, 2.13, 2.26, 11.3, 1.09], ["W", -0.75, 1, 4, 2.23, 2.25, 13.6, 1.02], ["C", -1.45, 1, 7, 2.19, 2.3, 10.6, -1.5], ["C", -2.09, 1, 5, 2.13, 2.18, 12.5, -1.4], ["W", "bulk", null, 6, 2.2, 2.2, 10.4, 1.49], ["C", "bulk", null, 6, 2.2, 2.2, 10.4, -1.49]]}, "r²SCAN_other_forms": [{"repeat_in_coincidence_cells": 1, "boundary_energy_J_m2": 3.834, "excess_volume_A3_per_A2": 0.37}, {"repeat_in_coincidence_cells": 1, "boundary_energy_J_m2": 3.862, "excess_volume_A3_per_A2": 0.34}], "r²SCAN_structure": {"about": "The relaxed bicrystal, in Cartesian Å. One boundary lies at z = 12.52, and the other at about 0.", "cell": [[2.913, 0.0, 0.0], [0.0, 15.049, 0.0], [0.0, 0.0, 25.042]], "atoms": ["W 0.73 3.19 0.33", "W 2.18 9.48 0.53", "C 2.18 4.79 0.62", "C 0.73 11.09 0.72", "W 0.73 0.58 1.08", "C 2.18 2.14 1.49", "W 2.18 6.79 1.67", "C 0.73 8.43 1.83", "W 0.73 13.00 1.92", "C 2.18 14.61 2.34", "W 2.18 4.12 2.62", "W 0.73 10.35 2.89", "C 0.73 5.74 2.92", "C 2.18 11.96 3.20", "W 2.18 1.44 3.51", "C 0.73 3.06 3.86", "W 0.73 7.67 3.95", "C 2.18 9.30 4.19", "W 2.18 13.83 4.38", "C 0.73 0.40 4.75", "W 0.73 4.97 4.96", "C 2.18 6.59 5.23", "W 2.18 11.18 5.29", "C 0.73 12.79 5.63", "W 0.73 2.30 5.91", "C 2.18 3.91 6.23", "W 2.18 8.50 6.27", "C 0.73 10.13 6.55", "W 0.73 14.69 6.79", "C 2.18 1.26 7.17", "W 2.18 5.81 7.30", "C 0.73 7.42 7.56", "W 0.73 12.04 7.69", "C 2.18 13.66 8.05", "W 2.18 3.14 8.32", "W 0.73 9.34 8.58", "C 0.73 4.75 8.63", "C 2.18 10.99 8.90", "W 2.18 0.49 9.23", "C 0.73 2.10 9.63", "W 0.73 6.65 9.63", "C 2.18 8.26 9.83", "W 2.18 12.93 10.10", "C 0.73 14.54 10.43", "W 0.73 3.97 10.71", "W 2.18 10.16 10.83", "C 2.18 5.58 11.07", "C 0.73 11.78 11.20", "W 0.73 1.28 11.77", "W 2.18 7.63 11.86", "C 2.18 2.93 12.14", "C 0.73 9.18 12.17", "W 2.18 11.86 12.85", "W 0.73 5.57 13.05", "C 0.73 10.26 13.14", "C 2.18 3.96 13.24", "W 2.18 14.47 13.61", "C 0.73 12.91 14.01", "W 0.73 8.26 14.19", "C 2.18 6.62 14.35", "W 2.18 2.04 14.44", "C 0.73 0.44 14.86", "W 0.73 10.93 15.14", "W 2.18 4.70 15.41", "C 2.18 9.31 15.44", "C 0.73 3.09 15.72", "W 0.73 13.61 16.03", "C 2.18 11.99 16.38", "W 2.18 7.38 16.47", "C 0.73 5.75 16.71", "W 0.73 1.21 16.90", "C 2.18 14.65 17.27", "W 2.18 10.08 17.48", "C 0.73 8.46 17.75", "W 0.73 3.87 17.81", "C 2.18 2.26 18.15", "W 2.18 12.75 18.43", "C 0.73 11.14 18.76", "W 0.73 6.55 18.79", "C 2.18 4.92 19.07", "W 2.18 0.36 19.31", "C 0.73 13.79 19.69", "W 0.73 9.24 19.82", "C 2.18 7.63 20.08", "W 2.18 3.01 20.21", "C 0.73 1.39 20.57", "W 0.73 11.91 20.84", "W 2.18 5.71 21.10", "C 2.18 10.30 21.15", "C 0.73 4.06 21.42", "W 0.73 14.56 21.75", "C 2.18 12.95 22.15", "W 2.18 8.40 22.15", "C 0.73 6.79 22.35", "W 0.73 2.12 22.62", "C 2.18 0.50 22.95", "W 2.18 11.08 23.23", "W 0.73 4.89 23.35", "C 0.73 9.46 23.60", "C 2.18 3.27 23.72", "W 2.18 13.77 24.29", "W 0.73 7.42 24.38", "C 0.73 12.12 24.66", "C 2.18 5.87 24.69"]}, "notes_on_the_results": {"doubts": ["In r²SCAN the cleaved cell is spin-polarised."]}, "run_times": ["search for the boundary's low forms, on the learned potential NEP89 (in LAMMPS) and the learned potential PET-MAD, 4 runs: 1,164 to 1,505 s each on 16 vCPUs (AMD EPYC).", "r²SCAN relaxation of the bulk, in our DFT code (2 atoms): 23 s on 16 vCPUs (AMD EPYC).", "r²SCAN relaxation of one form of the boundary, with single points of it and of the perfect crystal, in our DFT code, 3 runs (100 to 104 atoms): 431 to 749 s each on 16 vCPUs (AMD EPYC, Intel Xeon).", "r²SCAN relaxation of one form of the boundary, with single points of it and of the perfect crystal, in our DFT code (204 atoms): 1,763 s on 32 vCPUs (Intel Xeon).", "r²SCAN single points of the bicrystal and the perfect crystal, in our DFT code, 3 runs (54 to 104 atoms): 38 to 64 s each on one H100.", "search for the weakest cut, on the learned potential PET-MAD (104 atoms): 78 s on 16 vCPUs (Intel Xeon).", "r²SCAN relaxation and single point of the cleaved cell, in our DFT code, 2 runs (60 to 104 atoms): 56 to 128 s each on one H100.", "PBEsol relaxation of the bulk, in our DFT code (2 atoms): 26 s on 16 vCPUs (AMD EPYC).", "PBEsol single points of the bicrystal and the perfect crystal, in our DFT code (104 atoms): 36 s on one H100.", "PBEsol single point of the cleaved cell, in our DFT code (104 atoms): 24 s on one H100.", "RPBE relaxation of the bulk, in our DFT code (2 atoms): 22 s on 16 vCPUs (AMD EPYC).", "RPBE single points of the bicrystal and the perfect crystal, in our DFT code (104 atoms): 25 s on one H100.", "RPBE single point of the cleaved cell, in our DFT code (104 atoms): 36 s on one H100.", "search for the perfect crystal's weakest flat cut, on the learned potential PET-MAD (60 atoms): 35 s on 8 vCPUs (AMD EPYC)."]}